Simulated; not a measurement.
{"series": "The 180° wall on (10-10), the zigzag inversion boundary IDB*, in AlN, a bulk crystal strained across its polar axis, by −2% in both directions, with c relaxed, as in a film, with a defect at (0.333, 0.667, 0) of the non-polar parent's cell, in a supercell of 216 sites", "what_changes": "the defect", "about": "These values are gathered from the members' own records, and the series may have further members that aren't given here. A pair of members is compared in the methods that have both. The methods disagree on it if two put it in opposite orders, each by more than any stated margin, and it's otherwise too close to tell if one is within that margin. Signs are counted likewise. A percentage is null where the mean size is within the margin. Agreement between methods doesn't show that they're right.", "quantities": [{"quantity": "the defect's binding energy to the wall, in eV", "methods_and_checks": ["Plane-wave PAW DFT at 0 K in the DFT code. The structures are r²SCAN+rVV10's, and the other methods are single points on those, scaled to their own lattices. No measured binding energy was found. In cells of 1.5 to 2.25 times the area, those of 54 cases in wurtzites changed on average by 7% of their mean size (one more took another form), three in PbTiO₃ by 27% and nine in HfO₂ by 23%."], "members": [{"member": "B in place of Al, neutral", "r²SCAN+rVV10": 0.234, "r²SCAN": 0.238, "PBEsol": 0.216, "LDA": 0.215, "HSE06": 0.237}, {"member": "Hf in place of Al, with a charge of +1", "r²SCAN+rVV10": 0.013, "r²SCAN": 0.013, "PBEsol": 0.023, "LDA": 0.02, "HSE06": 0.02}, {"member": "Mg in place of Al, with a charge of −1", "note": "The lowest place is at an end of the range, so a deeper one may lie beyond it.", "r²SCAN+rVV10": 0.052, "r²SCAN": 0.052, "PBEsol": 0.049, "LDA": 0.053, "HSE06": 0.049}, {"member": "Sc in place of Al, neutral", "r²SCAN+rVV10": 0.022, "r²SCAN": 0.022, "PBEsol": 0.016, "LDA": 0.017, "HSE06": 0.019}, {"member": "Si in place of Al, with a charge of +1", "r²SCAN+rVV10": 0.111, "r²SCAN": 0.11, "PBEsol": 0.108, "LDA": 0.109, "HSE06": 0.112}, {"member": "Y in place of Al, neutral", "r²SCAN+rVV10": 0.049, "r²SCAN": 0.05, "PBEsol": 0.038, "LDA": 0.041, "HSE06": 0.043}], "agreement": {"margin": 0.02, "all methods": {"on_each_member's_sign": {"agree": 4, "disagree": 0, "too_close_to_tell": 2}, "on_each_pair's_order": {"agree": 12, "disagree": 0, "too_close_to_tell": 3}}, "r²SCAN against r²SCAN+rVV10": {"on_each_member's_sign": {"agree": 5, "disagree": 0, "too_close_to_tell": 1}, "on_each_pair's_order": {"agree": 13, "disagree": 0, "too_close_to_tell": 2}, "mean_difference": 0.000667, "mean_absolute_difference_as_percent_of_the_mean_size": 1.2, "mean_absolute_difference_in_changes_between_members_as_percent_of_their_mean_size": 2.0}, "PBEsol against r²SCAN+rVV10": {"on_each_member's_sign": {"agree": 4, "disagree": 0, "too_close_to_tell": 2}, "on_each_pair's_order": {"agree": 12, "disagree": 0, "too_close_to_tell": 3}, "mean_difference": -0.00517, "mean_absolute_difference_as_percent_of_the_mean_size": 10.6, "mean_absolute_difference_in_changes_between_members_as_percent_of_their_mean_size": 12.1}, "LDA against r²SCAN+rVV10": {"on_each_member's_sign": {"agree": 4, "disagree": 0, "too_close_to_tell": 2}, "on_each_pair's_order": {"agree": 13, "disagree": 0, "too_close_to_tell": 2}, "mean_difference": -0.00433, "mean_absolute_difference_as_percent_of_the_mean_size": 8.7, "mean_absolute_difference_in_changes_between_members_as_percent_of_their_mean_size": 11.6}, "HSE06 against r²SCAN+rVV10": {"on_each_member's_sign": {"agree": 4, "disagree": 0, "too_close_to_tell": 2}, "on_each_pair's_order": {"agree": 13, "disagree": 0, "too_close_to_tell": 2}, "mean_difference": -0.000167, "mean_absolute_difference_as_percent_of_the_mean_size": 4.8, "mean_absolute_difference_in_changes_between_members_as_percent_of_their_mean_size": 6.3}}}, {"quantity": "the barrier of the step through the defect, as the mean of its two directions, less the clean wall's, in eV", "methods_and_checks": ["Plane-wave PAW DFT at 0 K in the DFT code. The structures are r²SCAN+rVV10's, and the other methods are single points on those, scaled to their own lattices. These barriers are for a periodic cell, and none has been checked against a measurement. In AlN eight defects' effects on one changed by 100% of their mean size, on average, in a cell of twice the area. The wall was held flat, so that all the rows of atoms in one plane reverse together. A wall that moves row by row meets lower barriers."], "members": [{"member": "B in place of Al, neutral", "r²SCAN+rVV10": -0.315, "r²SCAN": -0.323, "PBEsol": -0.279, "LDA": -0.283, "HSE06": -0.306}, {"member": "Hf in place of Al, with a charge of +1", "r²SCAN+rVV10": -0.245, "r²SCAN": -0.25, "PBEsol": -0.254, "LDA": -0.265, "HSE06": -0.26}, {"member": "Mg in place of Al, with a charge of −1", "note": "The lowest place is at an end of the range, so a deeper one may lie beyond it.", "r²SCAN+rVV10": 0.024, "r²SCAN": 0.033, "PBEsol": 0.029, "LDA": 0.003, "HSE06": 0.032}, {"member": "Sc in place of Al, neutral", "r²SCAN+rVV10": 0.088, "r²SCAN": 0.095, "PBEsol": 0.055, "LDA": 0.051, "HSE06": 0.089}, {"member": "Si in place of Al, with a charge of +1", "r²SCAN+rVV10": 0.52, "r²SCAN": 0.524, "PBEsol": 0.481, "LDA": 0.485, "HSE06": 0.539}, {"member": "Y in place of Al, neutral", "r²SCAN+rVV10": 0.306, "r²SCAN": 0.314, "PBEsol": 0.251, "LDA": 0.253, "HSE06": 0.302}], "agreement": {"margin": 0.02, "all methods": {"on_each_member's_sign": {"agree": 5, "disagree": 0, "too_close_to_tell": 1}, "on_each_pair's_order": {"agree": 14, "disagree": 0, "too_close_to_tell": 1}}, "r²SCAN against r²SCAN+rVV10": {"on_each_member's_sign": {"agree": 6, "disagree": 0}, "on_each_pair's_order": {"agree": 15, "disagree": 0}, "mean_difference": 0.0025, "mean_absolute_difference_as_percent_of_the_mean_size": 2.7, "mean_absolute_difference_in_changes_between_members_as_percent_of_their_mean_size": 2.2}, "PBEsol against r²SCAN+rVV10": {"on_each_member's_sign": {"agree": 6, "disagree": 0}, "on_each_pair's_order": {"agree": 15, "disagree": 0}, "mean_difference": -0.0158, "mean_absolute_difference_as_percent_of_the_mean_size": 11.8, "mean_absolute_difference_in_changes_between_members_as_percent_of_their_mean_size": 10.4}, "LDA against r²SCAN+rVV10": {"on_each_member's_sign": {"agree": 5, "disagree": 0, "too_close_to_tell": 1}, "on_each_pair's_order": {"agree": 14, "disagree": 0, "too_close_to_tell": 1}, "mean_difference": -0.0223, "mean_absolute_difference_as_percent_of_the_mean_size": 13.2, "mean_absolute_difference_in_changes_between_members_as_percent_of_their_mean_size": 8.3}, "HSE06 against r²SCAN+rVV10": {"on_each_member's_sign": {"agree": 6, "disagree": 0}, "on_each_pair's_order": {"agree": 15, "disagree": 0}, "mean_difference": 0.003, "mean_absolute_difference_as_percent_of_the_mean_size": 3.7, "mean_absolute_difference_in_changes_between_members_as_percent_of_their_mean_size": 3.7}}}, {"quantity": "the highest climb to pass the defect, in the harder direction, less the clean wall's barrier, in eV", "methods_and_checks": ["Plane-wave PAW DFT at 0 K in the DFT code. The structures are r²SCAN+rVV10's, and the other methods are single points on those, scaled to their own lattices. These barriers are for a periodic cell, and none has been checked against a measurement. In AlN eight defects' effects on one changed by 100% of their mean size, on average, in a cell of twice the area. The wall was held flat, so that all the rows of atoms in one plane reverse together. A wall that moves row by row meets lower barriers."], "members": [{"member": "B in place of Al, neutral", "r²SCAN+rVV10": 0.234, "r²SCAN": 0.238, "PBEsol": 0.216, "LDA": 0.216, "HSE06": 0.237}, {"member": "Hf in place of Al, with a charge of +1", "r²SCAN+rVV10": 0.071, "r²SCAN": 0.069, "PBEsol": 0.076, "LDA": 0.072, "HSE06": 0.069}, {"member": "Mg in place of Al, with a charge of −1", "note": "The lowest place is at an end of the range, so a deeper one may lie beyond it.", "r²SCAN+rVV10": 0.135, "r²SCAN": 0.141, "PBEsol": 0.132, "LDA": 0.126, "HSE06": 0.134}, {"member": "Sc in place of Al, neutral", "r²SCAN+rVV10": 0.145, "r²SCAN": 0.154, "PBEsol": 0.087, "LDA": 0.085, "HSE06": 0.134}, {"member": "Si in place of Al, with a charge of +1", "r²SCAN+rVV10": 0.582, "r²SCAN": 0.585, "PBEsol": 0.542, "LDA": 0.549, "HSE06": 0.6}, {"member": "Y in place of Al, neutral", "r²SCAN+rVV10": 0.46, "r²SCAN": 0.471, "PBEsol": 0.367, "LDA": 0.377, "HSE06": 0.434}], "agreement": {"margin": 0.02, "all methods": {"on_each_member's_sign": {"agree": 6, "disagree": 0}, "on_each_pair's_order": {"agree": 13, "disagree": 0, "too_close_to_tell": 2}}, "r²SCAN against r²SCAN+rVV10": {"on_each_member's_sign": {"agree": 6, "disagree": 0}, "on_each_pair's_order": {"agree": 14, "disagree": 0, "too_close_to_tell": 1}, "mean_difference": 0.00517, "mean_absolute_difference_as_percent_of_the_mean_size": 2.2, "mean_absolute_difference_in_changes_between_members_as_percent_of_their_mean_size": 2.3}, "PBEsol against r²SCAN+rVV10": {"on_each_member's_sign": {"agree": 6, "disagree": 0}, "on_each_pair's_order": {"agree": 13, "disagree": 0, "too_close_to_tell": 2}, "mean_difference": -0.0345, "mean_absolute_difference_as_percent_of_the_mean_size": 13.3, "mean_absolute_difference_in_changes_between_members_as_percent_of_their_mean_size": 18.7}, "LDA against r²SCAN+rVV10": {"on_each_member's_sign": {"agree": 6, "disagree": 0}, "on_each_pair's_order": {"agree": 13, "disagree": 0, "too_close_to_tell": 2}, "mean_difference": -0.0337, "mean_absolute_difference_as_percent_of_the_mean_size": 12.5, "mean_absolute_difference_in_changes_between_members_as_percent_of_their_mean_size": 16.2}, "HSE06 against r²SCAN+rVV10": {"on_each_member's_sign": {"agree": 6, "disagree": 0}, "on_each_pair's_order": {"agree": 14, "disagree": 0, "too_close_to_tell": 1}, "mean_difference": -0.00317, "mean_absolute_difference_as_percent_of_the_mean_size": 3.7, "mean_absolute_difference_in_changes_between_members_as_percent_of_their_mean_size": 7.3}}}]}